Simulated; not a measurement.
{"series": "Adsorption of SiCl4 on bare oxides, beyond DFT", "what_changes": "the oxide", "about": "These values are gathered from the members' own records, and the series may have further members that aren't given here. A pair of members is compared in the methods that have both. The methods disagree on it if two put it in opposite orders, each by more than any stated margin, and it's otherwise too close to tell if one is within that margin. Signs are counted likewise. A percentage is null where the mean size is within the margin. Agreement between methods doesn't show that they're right.", "quantities": [{"quantity": "adsorption energy, in eV", "methods_and_checks": ["Plane-wave PAW DFT, with one adsorbate in a periodic slab's cell. A learned potential proposed the poses, r²SCAN+rVV10 relaxed the best, and the other functionals took its lowest structure, which they relaxed again on metals and left as it was elsewhere, so another form may be lower in them. Each value is for the lowest structure found in which the adsorbate stays whole, counted from the clean slab and the free adsorbate, and is negative for binding. A member that reacted in every start, or in effect in its lowest structure, is missing. Reactions weren't searched for and no barrier was calculated, so a member with no remark on a lower product may be only metastable too. Members can also differ in their cell, as each one's coverage shows, and unlike surfaces in their slab's thickness and in how fully they're ended. The methods beyond DFT are single points on r²SCAN+rVV10's structures. The RPA takes the whole slab and PBEsol's orbitals, and rSE adds renormalised single excitations. A CCSD(T)-corrected value is RPA+rSE's on the slab, or failing that r²SCAN+rVV10's, plus CCSD(T)'s difference from it on a capped cluster."], "members": [{"member": "bare MgO(100)", "note": "0.7 per nm²; Si bonded to the surface's O at 1.65 Å, with 1 Mg–O bond of the slab opened; in r²SCAN+rVV10 its class is unchecked against measurements; in RPA+rSE its class is unchecked against measurements", "RPA+rSE": -1.4, "RPA": -1.16, "r²SCAN+rVV10": -1.56, "rev-vdW-DF2": -1.27, "RPBE-D3": -1.39, "HSE06-D3": -2.01, "ωB97M-V": -1.61}, {"member": "bare α-Al₂O₃(0001)", "note": "0.7 per nm²; Cl bonded to the surface's Al at 2.48 Å; the search also met a lower product of a reaction, at -2.23 eV in r²SCAN+rVV10; in r²SCAN+rVV10 its class is unchecked against measurements; in RPA+rSE its class is unchecked against measurements", "RPA+rSE": -0.66, "RPA": -0.49, "r²SCAN+rVV10": -0.71, "rev-vdW-DF2": -0.61, "RPBE-D3": -0.64, "HSE06-D3": -0.9, "ωB97M-V": -0.74}, {"member": "bare α-quartz SiO₂(0001), closed by siloxane bridges", "note": "0.7 per nm²; no bond to the surface; in r²SCAN+rVV10 its class is unchecked against measurements; in CCSD(T) its class is unchecked against measurements", "CCSD(T)-corrected": -0.3, "RPA+rSE": -0.31, "RPA": -0.25, "r²SCAN+rVV10": -0.34, "rev-vdW-DF2": -0.3, "RPBE-D3": -0.36, "HSE06-D3": -0.46, "ωB97M-V": -0.38}, {"member": "bare anatase TiO₂(101)", "note": "0.9 per nm²; Cl partly bonded to the surface's Ti at 3.03 Å; the search also met a lower product of a reaction, at -1.64 eV in r²SCAN+rVV10; in r²SCAN+rVV10 its class is unchecked against measurements; in RPA+rSE its class is unchecked against measurements", "RPA+rSE": -0.73, "RPA": -0.51, "r²SCAN+rVV10": -0.66, "rev-vdW-DF2": -0.51, "RPBE-D3": -0.52, "HSE06-D3": -0.81, "ωB97M-V": -0.71}, {"member": "bare Cu₂O(111)", "note": "0.8 per nm²; Si bonded to the surface's O at 1.62 Å, with 1 Cu–O bond of the slab opened; counted from a metastable form of the clean slab; in r²SCAN+rVV10 its class is unchecked against measurements; its own record has a doubt; in RPA+rSE its class is unchecked against measurements; a value beyond DFT has a doubt. ", "RPA+rSE": -2.04, "RPA": -0.1, "r²SCAN+rVV10": -1.05, "rev-vdW-DF2": -0.87, "RPBE-D3": -0.98, "HSE06-D3": -0.79, "ωB97M-V": -0.27}, {"member": "bare wurtzite ZnO(10-10)", "note": "0.7 per nm²; Cl partly bonded to the surface's Zn at 2.69 Å; the search also met a lower product of a reaction, at -2.75 eV in r²SCAN+rVV10; in r²SCAN+rVV10 its class is unchecked against measurements; in RPA+rSE its class is unchecked against measurements", "RPA+rSE": -0.67, "RPA": -0.46, "r²SCAN+rVV10": -0.72, "rev-vdW-DF2": -0.54, "RPBE-D3": -0.52, "HSE06-D3": -0.78, "ωB97M-V": -0.7}, {"member": "bare β-Ga₂O₃(010)", "note": "0.7 per nm²; Si bonded to the surface's O at 1.80 Å; counted from a metastable form of the clean slab; the search also met a lower product of a reaction, at -5.22 eV in r²SCAN+rVV10; in r²SCAN+rVV10 its class is unchecked against measurements; in RPA+rSE its class is unchecked against measurements", "RPA+rSE": -2.07, "RPA": -1.72, "r²SCAN+rVV10": -2.14, "rev-vdW-DF2": -1.81, "RPBE-D3": -1.36, "HSE06-D3": -2.28, "ωB97M-V": -2.26}, {"member": "bare bixbyite Y₂O₃(111)", "note": "0.5 per nm²; Cl bonded to the surface's Y at 3.07 Å; the search also met a lower product of a reaction, at -4.10 eV in r²SCAN+rVV10; in r²SCAN+rVV10 its class is unchecked against measurements; in RPA+rSE its class is unchecked against measurements", "RPA+rSE": -0.81, "RPA": -0.59, "r²SCAN+rVV10": -0.77, "rev-vdW-DF2": -0.64, "RPBE-D3": -0.56, "HSE06-D3": -0.96, "ωB97M-V": -0.81}, {"member": "bare monoclinic ZrO₂(-111)", "note": "0.8 per nm²; Si bonded to the surface's O at 1.68 Å; the search also met a lower product of a reaction, at -2.92 eV in r²SCAN+rVV10; in r²SCAN+rVV10 its class is unchecked against measurements; in RPA+rSE its class is unchecked against measurements", "RPA+rSE": -1.66, "RPA": -1.45, "r²SCAN+rVV10": -1.73, "rev-vdW-DF2": -1.43, "RPBE-D3": -1.14, "HSE06-D3": -2.04, "ωB97M-V": -1.87}, {"member": "bare bixbyite In₂O₃(111)", "note": "0.6 per nm²; Cl partly bonded to the surface's In at 3.10 Å; the search also met a lower product of a reaction, at -3.28 eV in r²SCAN+rVV10; in r²SCAN+rVV10 its class is unchecked against measurements; in RPA+rSE its class is unchecked against measurements", "RPA+rSE": -0.69, "RPA": -0.52, "r²SCAN+rVV10": -0.73, "rev-vdW-DF2": -0.53, "RPBE-D3": -0.54, "HSE06-D3": -0.84, "ωB97M-V": -0.77}, {"member": "bare rutile SnO₂(110)", "note": "0.8 per nm²; Cl partly bonded to the surface's Sn at 2.91 Å; the search also met a lower product of a reaction, at -2.90 eV in r²SCAN+rVV10; in r²SCAN+rVV10 its class is unchecked against measurements; in RPA+rSE its class is unchecked against measurements", "RPA+rSE": -0.8, "RPA": -0.69, "r²SCAN+rVV10": -0.92, "rev-vdW-DF2": -0.7, "RPBE-D3": -0.58, "HSE06-D3": -1.03, "ωB97M-V": -1.01}, {"member": "bare hexagonal La₂O₃(0001)", "note": "0.8 per nm²; Si bonded to the surface's O at 1.68 Å; the search also met a lower product of a reaction, at -2.82 eV in r²SCAN+rVV10; in r²SCAN+rVV10 its class is unchecked against measurements; in RPA+rSE its class is unchecked against measurements", "RPA+rSE": -1.49, "RPA": -1.51, "r²SCAN+rVV10": -1.75, "rev-vdW-DF2": -1.45, "RPBE-D3": -1.15, "HSE06-D3": -2.22, "ωB97M-V": -1.76}, {"member": "bare monoclinic HfO₂(-111)", "note": "0.8 per nm²; Cl bonded to the surface's Hf at 2.66 Å; the search also met a lower product of a reaction, at -2.96 eV in r²SCAN+rVV10; in r²SCAN+rVV10 its class is unchecked against measurements; in RPA+rSE its class is unchecked against measurements", "RPA+rSE": -1.74, "RPA": -1.52, "r²SCAN+rVV10": -1.8, "rev-vdW-DF2": -1.46, "RPBE-D3": -1.17, "HSE06-D3": -2.06, "ωB97M-V": -1.92}], "agreement": {"margin": 0.05, "all methods": {"on_each_member's_sign": {"agree": 13, "disagree": 0}, "on_each_pair's_order": {"agree": 46, "disagree": 20, "too_close_to_tell": 12}}, "RPA against RPA+rSE": {"on_each_member's_sign": {"agree": 13, "disagree": 0}, "on_each_pair's_order": {"agree": 57, "disagree": 12, "too_close_to_tell": 9}, "mean_difference": 0.315, "mean_absolute_difference_as_percent_of_the_mean_size": 27.5, "mean_absolute_difference_in_changes_between_members_as_percent_of_their_mean_size": 52.3}, "r²SCAN+rVV10 against RPA+rSE": {"on_each_member's_sign": {"agree": 13, "disagree": 0}, "on_each_pair's_order": {"agree": 62, "disagree": 5, "too_close_to_tell": 11}, "mean_difference": 0.0146, "mean_absolute_difference_as_percent_of_the_mean_size": 13.3, "mean_absolute_difference_in_changes_between_members_as_percent_of_their_mean_size": 35.4}, "rev-vdW-DF2 against RPA+rSE": {"on_each_member's_sign": {"agree": 13, "disagree": 0}, "on_each_pair's_order": {"agree": 62, "disagree": 5, "too_close_to_tell": 11}, "mean_difference": 0.227, "mean_absolute_difference_as_percent_of_the_mean_size": 19.6, "mean_absolute_difference_in_changes_between_members_as_percent_of_their_mean_size": 35.9}, "RPBE-D3 against RPA+rSE": {"on_each_member's_sign": {"agree": 13, "disagree": 0}, "on_each_pair's_order": {"agree": 53, "disagree": 10, "too_close_to_tell": 15}, "mean_difference": 0.32, "mean_absolute_difference_as_percent_of_the_mean_size": 28.3, "mean_absolute_difference_in_changes_between_members_as_percent_of_their_mean_size": 51.9}, "HSE06-D3 against RPA+rSE": {"on_each_member's_sign": {"agree": 13, "disagree": 0}, "on_each_pair's_order": {"agree": 55, "disagree": 10, "too_close_to_tell": 13}, "mean_difference": -0.162, "mean_absolute_difference_as_percent_of_the_mean_size": 30.6, "mean_absolute_difference_in_changes_between_members_as_percent_of_their_mean_size": 61.2}, "ωB97M-V against RPA+rSE": {"on_each_member's_sign": {"agree": 13, "disagree": 0}, "on_each_pair's_order": {"agree": 57, "disagree": 11, "too_close_to_tell": 10}, "mean_difference": 0.02, "mean_absolute_difference_as_percent_of_the_mean_size": 22.0, "mean_absolute_difference_in_changes_between_members_as_percent_of_their_mean_size": 56.4}}}]}